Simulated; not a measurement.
{"formula": "Zr5Si3B", "space_group": "P6_3/mcm", "property": "plasma frequency and Fermi velocity", "method": {"name": "r²SCAN", "program": "The DFT code and BoltzTraP2 26.3.1", "known_error": "In our tests on 28 metals, its plasma frequencies missed the measured ones by 13% in the median and were mostly too high, most of all in the magnets Fe and FeSn, at 1.7 and 2.6 times the measured."}, "notes": ["BoltzTraP2 interpolated the bands from 7072 irreducible k-points. The sums over the Fermi surface are at 300 K, without spin–orbit coupling. The plasma frequency is Drude's, unscreened. All electrons are taken to have one mean free path λ, which isn't calculated. Correlations that make electrons heavier are left out."], "structure": {"cell": {"a": 8.059, "c": 5.614}, "sites": [["Zr", "4d", "1/3", "2/3", 0], ["Zr", "6g", 0.2442, 0, 0.25], ["Si", "6g", 0.6037, 0, 0.25], ["B", "2b", 0, 0, 0]], "relaxed_in": "r²SCAN", "starting_structure": "a guess, made by putting other elements into another crystal's structure, and relaxing or resizing it with learned potentials"}, "values": {"plasma_frequency_eV": 2.66, "rms_fermi_velocity_1e5_m_per_s": 2.66, "resistivity_times_mean_free_path_1e-16_ohm_m2": 20.5, "lowest_plasma_frequency_eV": 2.07, "highest_plasma_frequency_eV": 3.55, "resistivity_times_mean_free_path_along_best_axis_1e-16_ohm_m2": 12.3, "resistivity_times_mean_free_path_along_worst_axis_1e-16_ohm_m2": 30.7}, "ground_state": {"method": "r²SCAN", "program": "dft", "energy_above_hull_meV_per_atom": 79, "magnetic_order": "none"}, "notes_on_the_results": {"notes": ["The plasma frequency is 2.07 eV in the ab plane and 3.55 along c, with a root mean square of 2.66. On their own k-mesh, these sums have 0.67 states per eV and atom at the Fermi level.", "The resistivity times λ is 30.7 × 10⁻¹⁶ Ω m² in the ab plane and 12.3 along c, with a harmonic mean of 20.5."]}, "run_times": {"this_property": ["r²SCAN single point with band energies, 19 runs (18 atoms, 175 k-points): from 5 s (bands at 35 k-points) to 81 s (bands at 1,178 k-points) on 16 vCPUs, summing to 13 min.", "BoltzTraP2, band interpolation and Boltzmann transport, 6 runs (18 atoms, 8 bands): from 2 s (35 irreducible k-points) to 60 s (2,592 irreducible k-points) on 4 vCPUs (AMD EPYC), summing to 78 s.", "BoltzTraP2, band interpolation and Boltzmann transport (18 atoms, 8 bands, 7,072 irreducible k-points): 6.0 min on 32 vCPUs (AMD EPYC).", "Together these used 6.8 vCPU-hours."]}}